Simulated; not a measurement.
{"series": "A free film of wurtzite (P6₃mc) AlN with (0001) faces, 6 layers of cations thick, in a 2×2 cell, at its crystal's own lattice, with n × (NH2⁻ added on the polarisation's positive face and H⁺ added on its negative one) in the cell", "what_changes": "the number n", "about": "These values are gathered from the members' own records, and the series may have further members that aren't given here. A pair of members is compared in the methods that have both. The methods disagree on it if two put it in opposite orders, each by more than any stated margin, and it's otherwise too close to tell if one is within that margin. Signs are counted likewise. A percentage is null where the mean size is within the margin. Agreement between methods doesn't show that they're right.", "quantities": [{"quantity": "the film's energy over the compound's usual crystal, against free NH3 at 0 K, in meV per cation", "methods_and_checks": ["Single points, in VASP unless another code is named, on r²SCAN+rVV10 structures that the learned potential PET-MAD searched, at 0 K with static nuclei. One-shot HSE06 is HSE06's energy and levels on r²SCAN+rVV10's orbitals, without self-consistency. It hasn't been checked against measurements. A search with twice the effort, from another seed, found a lower form, by over 0.02 J/m², in 3 of 34 films with an ending or moved ions that keep their phase. The largest gain was 0.09 J/m², or 8% of their mean surface energy. The records give the forms so found, but a film with no such start may have missed as much."], "members": [{"member": "n = 1", "note": "A film that we count as having left this phase is 0.66 J/m² lower in r²SCAN+rVV10. Its faces have over 11 μC/cm² of uncancelled charge. The gap of the film is closed in r²SCAN+rVV10, so electrons may have moved between its faces or into empty states. Its k-mesh is then too coarse, so its energies and the vacuum's step are unsure, and no band edge is given. A triplet of the film lies 0.50 eV lower in r²SCAN+rVV10. The values are those without spin. Any faces with which it leaves its phase are passed over, so its faces needn't be those that it has at other thicknesses. The bare film that its change counts from is only metastable, 0.69 J/m² over one that has left the phase, in r²SCAN+rVV10.", "r²SCAN+rVV10": 467.5, "r²SCAN": 442.3, "PBEsol": 416.2, "LDA": 418.2}, {"member": "n = 2", "note": "Its faces have over 11 μC/cm² of uncancelled charge. The gap of the film is only 0.06 eV in r²SCAN+rVV10, so electrons may have moved between its faces or into empty states. Its k-mesh is then too coarse, so its energies and the vacuum's step are unsure, and no band edge is given. The bare film that its change counts from is only metastable, 0.69 J/m² over one that has left the phase, in r²SCAN+rVV10.", "r²SCAN+rVV10": 249.5, "r²SCAN": 228.6, "PBEsol": 219.4, "LDA": 208.1}, {"member": "n = 3", "note": "The bare film that its change counts from is only metastable, 0.69 J/m² over one that has left the phase, in r²SCAN+rVV10.", "r²SCAN+rVV10": 115.0, "r²SCAN": 100.1, "PBEsol": 95.1, "LDA": 76.7, "one-shot HSE06": 107.1, "HSE06": 106.4}, {"member": "n = 4", "note": "Its faces have over 11 μC/cm² of uncancelled charge. The gap of the film is closed in r²SCAN+rVV10, so electrons may have moved between its faces or into empty states. Its k-mesh is then too coarse, so its energies and the vacuum's step are unsure, and no band edge is given. The bare film that its change counts from is only metastable, 0.69 J/m² over one that has left the phase, in r²SCAN+rVV10.", "r²SCAN+rVV10": 170.6, "r²SCAN": 165.0, "PBEsol": 147.4, "LDA": 108.2}], "agreement": {"margin": 3.0, "all methods": {"on_each_member's_sign": {"agree": 4, "disagree": 0}, "on_each_pair's_order": {"agree": 6, "disagree": 0}}, "r²SCAN against r²SCAN+rVV10": {"on_each_member's_sign": {"agree": 4, "disagree": 0}, "on_each_pair's_order": {"agree": 6, "disagree": 0}, "mean_difference": -16.6, "mean_absolute_difference_as_percent_of_the_mean_size": 6.6, "mean_absolute_difference_in_changes_between_members_as_percent_of_their_mean_size": 5.7}, "PBEsol against r²SCAN+rVV10": {"on_each_member's_sign": {"agree": 4, "disagree": 0}, "on_each_pair's_order": {"agree": 6, "disagree": 0}, "mean_difference": -31.1, "mean_absolute_difference_as_percent_of_the_mean_size": 12.4, "mean_absolute_difference_in_changes_between_members_as_percent_of_their_mean_size": 8.9}, "LDA against r²SCAN+rVV10": {"on_each_member's_sign": {"agree": 4, "disagree": 0}, "on_each_pair's_order": {"agree": 6, "disagree": 0}, "mean_difference": -47.9, "mean_absolute_difference_as_percent_of_the_mean_size": 19.1, "mean_absolute_difference_in_changes_between_members_as_percent_of_their_mean_size": 7.1}}}, {"quantity": "the energy of the change from the bare film, against free NH3 at 0 K, in eV for each pair of charges", "methods_and_checks": ["Single points, in VASP unless another code is named, on r²SCAN+rVV10 structures that the learned potential PET-MAD searched, at 0 K with static nuclei. One-shot HSE06 is HSE06's energy and levels on r²SCAN+rVV10's orbitals, without self-consistency. It hasn't been checked against measurements. A search with twice the effort, from another seed, found a lower form, by over 0.02 J/m², in 3 of 34 films with an ending or moved ions that keep their phase. The largest gain was 0.09 J/m², or 8% of their mean surface energy. The records give the forms so found, but a film with no such start may have missed as much."], "members": [{"member": "n = 1", "note": "A film that we count as having left this phase is 0.66 J/m² lower in r²SCAN+rVV10. Its faces have over 11 μC/cm² of uncancelled charge. The gap of the film is closed in r²SCAN+rVV10, so electrons may have moved between its faces or into empty states. Its k-mesh is then too coarse, so its energies and the vacuum's step are unsure, and no band edge is given. A triplet of the film lies 0.50 eV lower in r²SCAN+rVV10. The values are those without spin. Any faces with which it leaves its phase are passed over, so its faces needn't be those that it has at other thicknesses. The bare film that its change counts from is only metastable, 0.69 J/m² over one that has left the phase, in r²SCAN+rVV10.", "r²SCAN+rVV10": -5.43, "r²SCAN": -5.321, "PBEsol": -5.036, "LDA": -5.4}, {"member": "n = 2", "note": "Its faces have over 11 μC/cm² of uncancelled charge. The gap of the film is only 0.06 eV in r²SCAN+rVV10, so electrons may have moved between its faces or into empty states. Its k-mesh is then too coarse, so its energies and the vacuum's step are unsure, and no band edge is given. The bare film that its change counts from is only metastable, 0.69 J/m² over one that has left the phase, in r²SCAN+rVV10.", "r²SCAN+rVV10": -5.332, "r²SCAN": -5.225, "PBEsol": -4.88, "LDA": -5.221}, {"member": "n = 3", "note": "The bare film that its change counts from is only metastable, 0.69 J/m² over one that has left the phase, in r²SCAN+rVV10.", "r²SCAN+rVV10": -4.63, "r²SCAN": -4.512, "PBEsol": -4.248, "LDA": -4.532}, {"member": "n = 4", "note": "Its faces have over 11 μC/cm² of uncancelled charge. The gap of the film is closed in r²SCAN+rVV10, so electrons may have moved between its faces or into empty states. Its k-mesh is then too coarse, so its energies and the vacuum's step are unsure, and no band edge is given. The bare film that its change counts from is only metastable, 0.69 J/m² over one that has left the phase, in r²SCAN+rVV10.", "r²SCAN+rVV10": -3.139, "r²SCAN": -2.994, "PBEsol": -2.872, "LDA": -3.21}], "agreement": {"margin": 0.03, "all methods": {"on_each_member's_sign": {"agree": 4, "disagree": 0}, "on_each_pair's_order": {"agree": 6, "disagree": 0}}, "r²SCAN against r²SCAN+rVV10": {"on_each_member's_sign": {"agree": 4, "disagree": 0}, "on_each_pair's_order": {"agree": 6, "disagree": 0}, "mean_difference": 0.12, "mean_absolute_difference_as_percent_of_the_mean_size": 2.6, "mean_absolute_difference_in_changes_between_members_as_percent_of_their_mean_size": 1.6}, "PBEsol against r²SCAN+rVV10": {"on_each_member's_sign": {"agree": 4, "disagree": 0}, "on_each_pair's_order": {"agree": 6, "disagree": 0}, "mean_difference": 0.374, "mean_absolute_difference_as_percent_of_the_mean_size": 8.1, "mean_absolute_difference_in_changes_between_members_as_percent_of_their_mean_size": 7.5}, "LDA against r²SCAN+rVV10": {"on_each_member's_sign": {"agree": 4, "disagree": 0}, "on_each_pair's_order": {"agree": 6, "disagree": 0}, "mean_difference": 0.042, "mean_absolute_difference_as_percent_of_the_mean_size": 1.7, "mean_absolute_difference_in_changes_between_members_as_percent_of_their_mean_size": 8.1}}}, {"quantity": "the vacuum's level beside the polarisation's negative face, over that beside its positive one, in eV", "methods_and_checks": ["Single points, in VASP unless another code is named, on r²SCAN+rVV10 structures that the learned potential PET-MAD searched, at 0 K with static nuclei. One-shot HSE06 is HSE06's energy and levels on r²SCAN+rVV10's orbitals, without self-consistency. It hasn't been checked against measurements. A search with twice the effort, from another seed, found a lower form, by over 0.02 J/m², in 3 of 34 films with an ending or moved ions that keep their phase. The largest gain was 0.09 J/m², or 8% of their mean surface energy. The records give the forms so found, but a film with no such start may have missed as much. With hydrogen on the faces, the levels depend on which of several nearly tied arrangements is lowest. In 33 of our first 94 watered films with several forms, those within 0.1 eV of each other differed by over 0.5 eV in the vacuum's step, and by up to 1.9 eV, or 30% of an ionisation energy."], "members": [{"member": "n = 1", "note": "A film that we count as having left this phase is 0.66 J/m² lower in r²SCAN+rVV10. Its faces have over 11 μC/cm² of uncancelled charge. The gap of the film is closed in r²SCAN+rVV10, so electrons may have moved between its faces or into empty states. Its k-mesh is then too coarse, so its energies and the vacuum's step are unsure, and no band edge is given. A triplet of the film lies 0.50 eV lower in r²SCAN+rVV10. The values are those without spin. Any faces with which it leaves its phase are passed over, so its faces needn't be those that it has at other thicknesses. The bare film that its change counts from is only metastable, 0.69 J/m² over one that has left the phase, in r²SCAN+rVV10.", "r²SCAN+rVV10": 2.95, "r²SCAN": 3.03, "PBEsol": 2.85, "LDA": 2.88}, {"member": "n = 2", "note": "Its faces have over 11 μC/cm² of uncancelled charge. The gap of the film is only 0.06 eV in r²SCAN+rVV10, so electrons may have moved between its faces or into empty states. Its k-mesh is then too coarse, so its energies and the vacuum's step are unsure, and no band edge is given. The bare film that its change counts from is only metastable, 0.69 J/m² over one that has left the phase, in r²SCAN+rVV10.", "r²SCAN+rVV10": 3.63, "r²SCAN": 3.75, "PBEsol": 3.26, "LDA": 3.18}, {"member": "n = 3", "note": "The bare film that its change counts from is only metastable, 0.69 J/m² over one that has left the phase, in r²SCAN+rVV10.", "r²SCAN+rVV10": -1.54, "r²SCAN": -1.56, "PBEsol": -1.48, "LDA": -1.46}, {"member": "n = 4", "note": "Its faces have over 11 μC/cm² of uncancelled charge. The gap of the film is closed in r²SCAN+rVV10, so electrons may have moved between its faces or into empty states. Its k-mesh is then too coarse, so its energies and the vacuum's step are unsure, and no band edge is given. The bare film that its change counts from is only metastable, 0.69 J/m² over one that has left the phase, in r²SCAN+rVV10.", "r²SCAN+rVV10": -2.48, "r²SCAN": -2.37, "PBEsol": -2.42, "LDA": -2.51}], "agreement": {"margin": 0.05, "all methods": {"on_each_member's_sign": {"agree": 4, "disagree": 0}, "on_each_pair's_order": {"agree": 6, "disagree": 0}}, "r²SCAN against r²SCAN+rVV10": {"on_each_member's_sign": {"agree": 4, "disagree": 0}, "on_each_pair's_order": {"agree": 6, "disagree": 0}, "mean_difference": 0.0725, "mean_absolute_difference_as_percent_of_the_mean_size": 3.1, "mean_absolute_difference_in_changes_between_members_as_percent_of_their_mean_size": 2.0}, "PBEsol against r²SCAN+rVV10": {"on_each_member's_sign": {"agree": 4, "disagree": 0}, "on_each_pair's_order": {"agree": 6, "disagree": 0}, "mean_difference": -0.0875, "mean_absolute_difference_as_percent_of_the_mean_size": 5.6, "mean_absolute_difference_in_changes_between_members_as_percent_of_their_mean_size": 6.4}, "LDA against r²SCAN+rVV10": {"on_each_member's_sign": {"agree": 4, "disagree": 0}, "on_each_pair's_order": {"agree": 6, "disagree": 0}, "mean_difference": -0.117, "mean_absolute_difference_as_percent_of_the_mean_size": 5.9, "mean_absolute_difference_in_changes_between_members_as_percent_of_their_mean_size": 7.1}}}, {"quantity": "the polar shift in the film's middle, as a percentage of the crystal's", "methods_and_checks": ["Single points, in VASP unless another code is named, on r²SCAN+rVV10 structures that the learned potential PET-MAD searched, at 0 K with static nuclei. One-shot HSE06 is HSE06's energy and levels on r²SCAN+rVV10's orbitals, without self-consistency. It hasn't been checked against measurements. A search with twice the effort, from another seed, found a lower form, by over 0.02 J/m², in 3 of 34 films with an ending or moved ions that keep their phase. The largest gain was 0.09 J/m², or 8% of their mean surface energy. The records give the forms so found, but a film with no such start may have missed as much. With hydrogen on the faces, the levels depend on which of several nearly tied arrangements is lowest. In 33 of our first 94 watered films with several forms, those within 0.1 eV of each other differed by over 0.5 eV in the vacuum's step, and by up to 1.9 eV, or 30% of an ionisation energy."], "members": [{"member": "n = 1", "note": "A film that we count as having left this phase is 0.66 J/m² lower in r²SCAN+rVV10. Its faces have over 11 μC/cm² of uncancelled charge. The gap of the film is closed in r²SCAN+rVV10, so electrons may have moved between its faces or into empty states. Its k-mesh is then too coarse, so its energies and the vacuum's step are unsure, and no band edge is given. A triplet of the film lies 0.50 eV lower in r²SCAN+rVV10. The values are those without spin. Any faces with which it leaves its phase are passed over, so its faces needn't be those that it has at other thicknesses. The bare film that its change counts from is only metastable, 0.69 J/m² over one that has left the phase, in r²SCAN+rVV10.", "r²SCAN+rVV10": 79.0}, {"member": "n = 2", "note": "Its faces have over 11 μC/cm² of uncancelled charge. The gap of the film is only 0.06 eV in r²SCAN+rVV10, so electrons may have moved between its faces or into empty states. Its k-mesh is then too coarse, so its energies and the vacuum's step are unsure, and no band edge is given. The bare film that its change counts from is only metastable, 0.69 J/m² over one that has left the phase, in r²SCAN+rVV10.", "r²SCAN+rVV10": 78.0}, {"member": "n = 3", "note": "The bare film that its change counts from is only metastable, 0.69 J/m² over one that has left the phase, in r²SCAN+rVV10.", "r²SCAN+rVV10": 105.0}, {"member": "n = 4", "note": "Its faces have over 11 μC/cm² of uncancelled charge. The gap of the film is closed in r²SCAN+rVV10, so electrons may have moved between its faces or into empty states. Its k-mesh is then too coarse, so its energies and the vacuum's step are unsure, and no band edge is given. The bare film that its change counts from is only metastable, 0.69 J/m² over one that has left the phase, in r²SCAN+rVV10.", "r²SCAN+rVV10": 113.0}]}]}